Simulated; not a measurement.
{"material": "Im-3m Li(110) on P4₁2₁2 TeO₂(100)", "family": "metals on semiconductors and insulators", "design": {"substrate": "TeO2", "film": "Li", "fit": 1}, "method": "Our DFT code. r²SCAN+rVV10 with PAW at 480 eV and a dipole correction, on two stoichiometric slabs that meet at one interface, in vacuum. A metal's slab is about 12 Å thick, and another's about 18 to 22 Å, or less in the densest crystals. The learned potential PET-MAD, with D3, thins the strained film, relaxes each slab's far face, and searches the placings of a few stored endings. It moves a magnetic metal, and some other magnets, only as a whole, and those thin as a usual metal does. For up to three pairs of endings, DFT then relaxes up to 6 Å on each side of the interface, with the rest of the film rigid, and the same atoms of each slab alone. The values are those of the pair with the highest work of separation less the cost of its two cuts, which is the potential's less what the bare slabs gain in DFT. Band edges are the unstrained bulk crystals' in HSE06, plus spin–orbit shifts from r²SCAN in VASP where an element is as heavy as Cu (in a magnet, only with Se, Br, Te or I). They are lined up by the atoms' potentials in each slab's middle, and followed to the interface along any field there. Where a metal's carriers enter r²SCAN's own bands, they are read just behind the relaxed atoms. The crystals were relaxed once beforehand in VASP's r²SCAN+rVV10, and PET-MAD ranked their faces.", "check_against_measurements": {"summary": "The barriers were compared with published measurements on 249 pairs, whatever face was measured and with a pair's two barriers related by its measured gap, and were 0.45 eV off for electrons and 0.53 for holes (root mean square), with the largest misses on wide gaps. Their differences between two substrates under one metal beat predicting none, though for electrons only narrowly without the gaps of over 5 eV, but those between two metals on one substrate didn't: they were 0.44 eV off against 0.38, though 70% of those measured at 0.2 eV or more had the right sign. The works were compared with those of 62 pairs, mostly from liquid drops on ceramics or glass and then raised by 28% (the median by which the solid metals' calculated surface energies exceed their liquids' measured surface tensions), and were 0.76 J/m² too high on average, most of all on nitrides, SiC and diamond, and their differences were worse than predicting none (1.04 against 0.54 J/m²). The dipole is unchecked. Where two metals' barriers were calculated to differ by 0.65 eV or more, the measured difference was typically a third of that, so a ranking of metals is the calculation's, and may not hold in real contacts. The 25 electron barriers that were calculated at 0.6 eV or less, with 1.5 eV or more for holes, were 0.5 eV too low on average. About a fifth of the library was added after this comparison: most of its magnets, ordered alloys and semimetals, every crystal of over 24 atoms, and those with Pr, Nd or a noble gas. Eleven electron barriers with those metals, seven of them Cr's, were then 0.77 eV off, or 0.43 without Cr on BN, which was 2.2 eV too low. Three more were stopped unfinished.", "properties": {"electron barrier": {"bar": "missed, with an error in a change of substrate of 0.63 eV, against a bar of 0.40 and 1.31 for predicting no change", "least_change_taken_as_resolved": "0.65 eV"}, "hole barrier": {"bar": "missed, with an error in a change of substrate of 0.80 eV, against a bar of 0.40 and 1.71 for predicting no change", "least_change_taken_as_resolved": "0.8 eV"}}, "failed": {"a barrier's change between two metals on one substrate": "an error of 0.44 eV, against a bar of 0.40 and 0.38 for predicting no change", "work of separation": "an error in a change of 1.04 J/m², against a bar of 0.45 and 0.54 for predicting no change"}}, "known_limit": "Against measurements of liquid metals on crystals with a gap, this method's works of separation did worse than predicting no change. They are those of ideal, clean faces, and can be many times the measured ones, above all on diamond, SiC and nitrides.", "no_result": "In the learned potential PET-MAD the two crystals' atoms mix at once, so the search found no abrupt interface.", "run_times": ["HSE06 band edges of a bulk crystal in our DFT code (12 atoms): 10 s on 16 vCPUs (AMD EPYC).", "r²SCAN+rVV10 potentials and edges of a bulk crystal in our DFT code (12 atoms): 5 s on 16 vCPUs (AMD EPYC)."]}